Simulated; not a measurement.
{"formula": "Ra2MgWO6", "space_group": "Fm-3m", "property": "band gap", "method": {"name": "HSE06, without phonons or spin–orbit coupling, but for the values that name the coupling", "program": "dft"}, "notes": ["The change that spin–orbit coupling makes to the gap is from HSE06 made self-consistent with it.", "The remaining notes are on the crystal's structure and ground state.", "Nearly all the compounds of Ra from which the hull is built are copies of like elements' compounds, so a missing competing phase is likelier than usual."], "values": {"band_gap_eV": 4.37, "gap_type": "indirect, but nearly direct", "valence_top_at": "Γ", "conduction_bottom_at": "X", "least_direct_gap_eV": 4.39, "least_direct_gap_at": "X", "band_gap_with_spin_orbit_eV": 4.25, "gap_type_with_spin_orbit": "indirect", "least_direct_gap_with_spin_orbit_eV": 4.37}, "structure": {"cell": {"a": 8.242}, "sites": [["Ra", "8c", 0.25, 0.25, 0.25], ["Mg", "4a", 0, 0, 0], ["W", "4b", 0.5, 0.5, 0.5], ["O", "24e", 0.2645, 0, 0]], "relaxed_in": "r²SCAN", "starting_structure": "a guess, made by putting other elements into another crystal's structure, with its cell estimated from like compounds, by learned potentials and a fit to DFT's volumes"}, "ground_state": {"method": "r²SCAN", "program": "dft", "energy_above_hull_meV_per_atom": 0, "band_gap_eV": 3.36, "band_gap_with_spin_orbit_eV": 3.29, "magnetic_order": "none"}, "notes_on_the_results": {"on_the_method": {"known_error": "In our tests on 35 oxides of early transition metals to which it gave over 4 eV, HSE06's gap was always wider than the measured one, mostly an edge of absorption, by 1.0 eV on average."}}, "run_times": {"this_property": ["HSE06 single point (10 atoms, 4×4×4 k-mesh): 15 s on 16 vCPUs (Intel Xeon).", "HSE06 single point with band energies (10 atoms, 3×3×3 k-mesh, bands at 2 k-points): 55 s on 16 vCPUs (Intel Xeon).", "HSE06+SOC single point with band energies (10 atoms, 3×3×3 k-mesh, bands at 2 k-points): 1.7 min on 32 vCPUs (Intel Xeon).", "Together these used 72 vCPU-minutes."]}}